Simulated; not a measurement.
{"reaction": "Ru(C6H6) + HBr → RuH(C6H6)Br", "what": "Oxidative addition in the gas: the metal inserts into the Br–H bond of HBr.", "abbreviations": {"C6H6": "benzene, C6H6"}, "about": "One reaction of two uncharged molecules in the gas. The first is a precursor for atomic layer or chemical vapour deposition, a fragment of one or the product of its earlier exchanges, and the other a co-reactant, etchant, by-product or radical that it may meet. Such reactions run where doses overlap, and are only analogues of those on a surface. The reaction was listed by rule, so the same pair may react faster in another way, and its molecules may never have been made. Each is taken as a monomer, though some, such as BH3 and many of Al's, dimerise. Formulas show which atoms are joined, and no multiple bonds.", "method": {"program": "PySCF 2.15.1, in Gaussian basis sets with density fitting. Elements beyond Kr have scalar-relativistic core potentials, and lighter ones no relativity.", "search": "The learned potential OrbMol-v2 searched each molecule's shapes, conformers and spins. It sought the path from random guesses with the bonds half made, and by drawing the free molecules together, and followed each saddle down on both sides. Isomers of one complex are taken to interconvert freely.", "structures": "The lowest few forms of each molecule and the lowest path's saddles were relaxed in ωB97X-D3(BJ), in def2-TZVP with def2-SVP on C and H. So were that path's intermediates, and the reactants' complex and the deepest one where the potential binds them by over 34 kJ/mol, in one whole spin. That functional also gave the harmonic vibrations (by finite differences), the dipoles, the Mayer bond orders and the Hirshfeld charges, whose free atoms are spherical, spin-restricted Hartree–Fock ones. A structure that is marked as repeated is ωB97X-V's instead, as are its vibrations.", "energies": "Single points on those structures in def2-TZVPD, with no counterpoise correction. ωB97M-V is the main method, and each molecule has the spin that is lowest in it. Open shells are unrestricted, and so is a singlet saddle, pair's complex or molecule with a partly filled d shell, where ωB97X-D3(BJ) finds that lower. Those states were tested for stability only in that functional, from which the others start. The d⁰ molecules of Cr, Ru and Os were tested too, unless a doubt says otherwise, but are taken as open shells only where all four functionals prefer that by 8 kJ/mol or more, since exact exchange favours it. Other singlet molecules are restricted and untested. r²SCAN has no exact exchange, and usually puts barriers too low. Spin–orbit coupling is left out, but for the levels of free O, OH and halogen atoms, which are from separate first-order PBE0 runs in our DFT code.", "CCSD(T)": "On restricted Hartree–Fock orbitals with a frozen core, in def2-TZVPP, plus MP2's change on going to def2-QZVPP. It isn't extrapolated to a complete basis. Transition metals' outer s and p shells, and the d shells of Ga to Br and In to I, are correlated in these valence bases with no counterpoise correction, which overbinds their saddles and complexes (by up to 26 kJ/mol, or 39%, in a few tests in MP2).", "thermal_terms": "Ideal gases at 1 bar, of rigid rotors with unscaled harmonic vibrations, each in one conformer. The entropy of modes under about 100 cm⁻¹ is damped by Grimme's formula. All the methods share these terms.", "rates": "Transition-state theory from the free reactants over each saddle, with Eckart's tunnelling. That is in series with their meeting, as hard spheres 5 Å across, and with the products' parting, by detailed balance with such a meeting (or for a single product, with its falling apart at kT/h). They're forward rates, in the limit of high pressure, with any complex in a steady state. An error of 10 kJ/mol changes one eightfold at 300 °C. The shared entropies' error can be tenfold too, and isn't in the spread."}, "known_errors": ["Against measurements on small molecules, ωB97M-V missed three of our five marks. Its reaction enthalpies are off by 7 kJ/mol on average (8%) in 27 cases with no transition metal, which passed, and by 20 (24%) in 14 with one, which missed. Its 16 rates of abstraction are off threefold on average, which passed. Its 12 other rates are off twentyfold, and their changes between like cases by 106%, which missed. The worst are its only two of transition metals: Ti(NMe2)4 with NH3 is ten million times too slow, for no known reason, and Fe(CO)4 with H2, which changes spin, 20,000 times too fast. Its 20 activation energies are off by 7 kJ/mol (42%), which missed. In that order CCSD(T), which lacks that Ti case, is off by 6%, 16%, elevenfold, eightfold and 21%. Four more cases have no calculated rate. Nearly all the rates are of silanes and germanes, and none is of Mo, W, Ru, Rh or Ir, nor of an exchange between centres, a silylation, an addition to an oxo or a transfer of O.", "In 47 random cases with a rate, most of them small, a separate search from other random starts gave one over ten times higher in 1 (2%), by 300,000 times, and over ten times lower in 2.", "DFT refines only the potential's lowest saddle for a stage, unless that fails. "], "molecules": {"Ru(C6H6)": {"repeated": "So it was repeated in ωB97X-V, which gave any structure and vibrations here. ", "spin": "triplet", "other_spins_over_it_kJ_mol": {"singlet, as one determinant that mixes spins (⟨S²⟩ is 1.01 in ωB97M-V), so the pure spin's gap can be twice this": {"ωB97M-V": 33.9, "PW6B95-D3(BJ)": 31.0, "PBE0-D3(BJ)": 33.7, "r²SCAN-D4": 37.4}}, "charges_e": ["Ru +0.20"], "dipole_D": 0.64, "symmetry_number": 6}, "HBr": {"spin": "singlet", "reacting_bonds": ["Br–H 1.42 Å, order 0.99"], "charges_e": ["Br -0.10"], "dipole_D": 0.95, "symmetry_number": 1}, "RuH(C6H6)Br": {"spin": "singlet", "reacting_bonds": ["Ru–Br 2.40 Å, order 0.92", "Ru–H 1.60 Å, order 0.92"], "charges_e": ["Ru +0.30"], "dipole_D": 6.44, "symmetry_number": 1}}, "the_parted_bond_in_the_product": "Br–H 2.81 Å, order 0.02", "reaction_enthalpy_at_298_K_kJ_mol": {"ωB97M-V": -237.2, "PW6B95-D3(BJ)": -240.3, "PBE0-D3(BJ)": -243.2, "r²SCAN-D4": -271.8, "CCSD(T)": -262.6, "range": "34.6 kJ/mol, 14% of their mean size", "signs": "agree"}, "of_which_zero_point_kJ_mol": 12.6, "reaction_entropy_at_298_K_J_mol_K": -132.9, "ωB97M-V_reaction_free_energy_at_1_bar_kJ_mol": {"100 °C": -187.1, "200 °C": -173.1, "300 °C": -159.0, "400 °C": -144.8}, "paths": [{"whole_spin": "singlet", "tries": 88, "path": "The lowest found. A lower one may exist.", "stages": [{"saddle_between": "the reactants' complex and the product, by descents on the potential, whose saddle is like this one", "imaginary_mode_cm-1": "522i", "enthalpy_over_the_free_reactants_at_298_K_kJ_mol": {"ωB97M-V": -15.7, "PW6B95-D3(BJ)": -17.5, "PBE0-D3(BJ)": -20.6, "r²SCAN-D4": -29.0, "range": "13.3 kJ/mol, 64% of their mean size", "signs": "agree"}, "of_which_zero_point_kJ_mol": 1.2, "entropy_at_298_K_J_mol_K": -110.6, "parting": ["Br–H 1.44 Å, order 0.91"], "forming": ["Ru–Br 2.61 Å, order 0.39", "Ru–H 2.61 Å, order 0.05"], "charge_on_the_first_reactants_atoms_e": -0.13, "spin_on_them": 0.01, "structure_Å": "Ru 0.00 0.00 0.00; C -0.96 -0.56 -1.93; H -1.93 -0.25 -2.33; C -0.87 -1.71 -1.10; H -1.76 -2.31 -0.88; C 0.39 -2.07 -0.53; H 0.46 -2.94 0.12; C 1.55 -1.30 -0.82; H 2.51 -1.58 -0.38; C 1.46 -0.16 -1.67; H 2.35 0.43 -1.89; C 0.21 0.21 -2.21; H 0.12 1.11 -2.84; Br -1.09 2.10 1.11; H -1.98 1.01 1.37"}]}, {"whole_spin": "triplet", "tries": 80, "path": "The lowest found. A lower one may exist.", "stages": [{"no_barrier": "On the potential the free reactants can fall together into the product with no barrier. ωB97X-D3(BJ) single points at 20 places on that approach, from -6 to -201 kJ/mol over those molecules in their lowest spins, show none over 4 kJ/mol, though one between two of them wouldn't show, and that functional and basis tend to bind more than ωB97M-V does."}], "lowest_complexes_found": [{"what": "the reactants' complex", "enthalpy_over_the_free_reactants_at_298_K_kJ_mol": {"ωB97M-V": -52.9, "PW6B95-D3(BJ)": -52.7, "PBE0-D3(BJ)": -59.1, "r²SCAN-D4": -69.8, "range": "17.1 kJ/mol, 29% of their mean size", "signs": "agree"}, "entropy_at_298_K_J_mol_K": -106.0, "parting": ["Br–H 1.43 Å, order 0.94"], "forming": ["Ru–Br 2.55 Å, order 0.43", "Ru–H 3.29 Å, order 0.00"], "charge_on_the_first_reactants_atoms_e": -0.14, "spin_on_them": 1.91}]}], "rates": {"whole_spin": "triplet", "no_saddle": "The methods enter only by the reaction's free energy, so their agreement says nothing of the rate's error.", "°C": [100, 200, 300, 400], "log10_rate_constant_cm3_per_molecule_and_s": {"hard spheres": [-9.5, -9.5, -9.4, -9.4]}, "ωB97M-V_log10_chance_per_collision": [0.0, 0.0, 0.0, 0.0], "ωB97M-V_limited_at_300_°C_by": "the reactants' meeting, so this is only a ceiling, and the need to line up can make the real rate far lower"}, "doubts": ["A single product has to lose its energy in collisions, so at a reactor's low pressure the rate can be far lower, or the product may fall apart in another way.", "Some of these results are doubtful; see the notes after them."], "notes_on_the_results": {"doubts": ["The singlet saddle mixes spins (⟨S²⟩ is 0.97 in ωB97M-V, for 0), so one determinant describes it poorly, and nothing was projected out.", "The rate is the triplet path's, which the products in their lowest spins can reach only by a change of spin. That crossing wasn't calculated, and can make it far slower, unless they can first form in that spin at little cost."]}, "run_times": ["search over shapes, conformers and spins, with the learned potential OrbMol-v2, 3 runs (2 to 15 atoms): 14 to 73 s each on 4 vCPUs (AMD EPYC).", "ωB97X-D3(BJ) relaxations and vibrations, and single points in four functionals, in PySCF, 2 runs (13 to 15 atoms): 1,203 to 1,215 s each on 8 vCPUs (AMD EPYC).", "ωB97X-D3(BJ) relaxations and vibrations, and single points in four functionals, in PySCF (2 atoms): 10 s on 4 vCPUs (AMD EPYC).", "search for a reaction's path, with the learned potential OrbMol-v2, 2 runs (15 atoms): 261 to 359 s each on 16 vCPUs (AMD EPYC, Intel Xeon).", "ωB97X-D3(BJ) saddle search and vibrations, and single points in four functionals, in PySCF (15 atoms): 1,451 s on 8 vCPUs (AMD EPYC).", "ωB97X-D3(BJ) single points along a path, in PySCF (15 atoms): 931 s on 8 vCPUs (AMD EPYC).", "ωB97X-D3(BJ) relaxation of a complex, its vibrations, and single points in four functionals, in PySCF (15 atoms): 1,787 s on 8 vCPUs (AMD EPYC).", "ωB97X-V relaxations and vibrations, and single points in four functionals, in PySCF (13 atoms): 893 s on 16 vCPUs (AMD EPYC).", "CCSD(T) in a triple-zeta basis, and MP2 in that and a quadruple-zeta one, in PySCF, 2 runs (13 to 15 atoms): 3,678 to 8,299 s each on 32 vCPUs (AMD EPYC, Intel Xeon).", "CCSD(T) in a triple-zeta basis, and MP2 in that and a quadruple-zeta one, in PySCF (2 atoms): 6 s on 4 vCPUs (AMD EPYC)."]}